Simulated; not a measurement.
{"formula": "TaSe4At", "space_group": "P-1", "property": "relaxed structure and formation energy", "method": {"name": "r²SCAN+rVV10", "program": "dft", "known_error": "On layered crystals in our tests, it missed measured formation enthalpies by 0.08 eV per atom and volumes by 1.9% on average."}, "notes": ["A learned potential took the relaxation's first steps, and DFT finished it. No distortion of lower symmetry was looked for, except any that an order of spins or orbitals brings, so the crystal may be unstable against one.", "The values with spin–orbit coupling rest on a further run, with no atom moved. All the others leave it out.", "The hull is built from a list of measured and predicted phases of these elements, in the same method. Most of those were relaxed by a learned potential and then loosely by DFT, which in a few left the potential's cell as it was.", "A label such as Se1 counts that element's sites, in the structure's order.", "Our list of phases has no other structure of this formula, so none was compared.", "Nearly all the compounds of At from which the hull is built are copies of like elements' compounds, so a missing competing phase is likelier than usual.", "Spin–orbit coupling, left out unless a result names it, is strong in At. In our r²SCAN tests it raised four astatides' formation energies by 0.2 eV per At atom, lowered KAtF₄'s by as much, and narrowed the astatides' gaps by up to 0.9 eV.", "Astatine has no stable isotope, so this crystal is radioactive."], "caution": "Some of these results are doubtful; see the notes after them.", "values": {"formation_energy_eV_per_atom": -0.487, "energy_above_hull_meV_per_atom": 34, "band_gap_eV": 0.0, "states_at_fermi_level_per_eV_per_atom": 0.24, "unenhanced_sommerfeld_coefficient_mJ_per_K2_per_mol_of_atoms": 0.57, "density_g_per_cm3": 6.82, "volume_Å3_per_atom": 28.7, "magnetic_order": "none", "formation_energy_with_spin_orbit_eV_per_atom": -0.486, "band_gap_with_spin_orbit_eV": 0.0, "states_at_fermi_level_with_spin_orbit_per_eV_per_atom": 0.41, "dimensions_of_bonding": 2, "is_polar": false, "nearest_neighbours_Å": {"Se–Se": 2.49, "Ta–Se": 2.63, "Se–At": 3.03}, "neighbours": {"Ta": "8 Se (1 at 2.63, 3 at 2.64 and 4 at 2.65 Å) and 2 Ta at 3.25 Å", "Se1": "1 Se at 2.49 Å, 2 Ta at 2.64 and 2.65 Å and 1 At at 3.03 Å", "Se2": "1 Se at 2.49 Å and 2 Ta at 2.64 Å", "Se3": "1 Se at 2.49 Å and 2 Ta at 2.63 and 2.65 Å", "Se4": "1 Se at 2.49 Å, 2 Ta at 2.65 Å and 1 At at 3.08 Å", "At": "2 Se at 3.03 and 3.08 Å (126° apart)"}, "lowest_mixture_of_other_formulas": [{"formula": "Ta2Se8At", "space_group": "I422", "share_of_atoms": 0.917, "formation_energy_eV_per_atom": -0.567, "structure_is_by_analogy": true}, {"formula": "At", "share_of_atoms": 0.083}], "energy_above_that_mixture_meV_per_atom": 34}, "structure": {"cell": {"a": 6.507, "b": 7.471, "c": 8.355, "alpha": 103.01, "beta": 112.78, "gamma": 102.08}, "sites": [["Ta", "2i", 0.249, 0.4981, 0.4992], ["Se", "2i", 0.0539, 0.7742, 0.4728], ["Se", "2i", 0.1826, 0.7026, 0.7662], ["Se", "2i", 0.3757, 0.1973, 0.3955], ["Se", "2i", 0.4098, 0.5968, 0.2729], ["At", "2i", 0.1501, 0.2323, 0.923]], "relaxed_in": "r²SCAN+rVV10", "before_relaxation": {"source": "a guess, made by putting other elements into another crystal's structure, with its cell estimated from like compounds, by learned potentials and a fit to DFT's volumes", "space_group": "P-1", "cell": {"a": 6.511, "b": 7.884, "c": 8.469, "alpha": 106.14, "beta": 112.48, "gamma": 100.25}, "sites": [["Ta", "2i", 0.2495, 0.499, 0.4996], ["Se", "2i", 0.0786, 0.7774, 0.5347], ["Se", "2i", 0.1754, 0.6591, 0.7818], ["Se", "2i", 0.3634, 0.2176, 0.3452], ["Se", "2i", 0.4376, 0.6361, 0.3166], ["At", "2i", 0.1623, 0.2794, 0.919]]}}, "notes_on_the_results": {"notes": ["The states at the Fermi level are averaged over about 0.1 eV. Its bands overlap so little that this average may be what gives it most of them, so they and the Sommerfeld coefficient are only rough.", "The crystal's relaxation moved far from the starting structure.", "Through its 8 Se, Ta shares faces with 2 Ta. That count leaves out At.", "The strongest bonds, judged by their lengths, form layers, and the shortest contact between those is Se–Se at 3.55 Å.", "The formation energy is relative to bcc Ta, trigonal Se and solid At₂ (a calculated form, as the solid has never been made).", "No lower state came from starting with parallel spins. The first, coarse run had moments, which died in the relaxation.", "It has no gap, as the valence and conduction bands overlap, by at least 0.17 eV.", "With spin–orbit coupling it has no gap, as the valence and conduction bands overlap by at least 0.11 eV. Without it there is none, as they overlap by at least 0.17 eV. The two overlaps come from different k-points, so a change in them needn't all be the coupling's."]}, "run_times": {"relaxation_and_ground_state": ["The learned potential PET-MAD, first guess at the structure, which DFT may not use (12 atoms): 10 s on 4 vCPUs (Intel Xeon).", "r²SCAN+rVV10 single point, 4 runs (12 atoms): from 17 s (112 k-points, light settings) to 2.0 min (112 k-points, spin-polarised, light settings) on 16 vCPUs (Intel Xeon), summing to 4.2 min.", "r²SCAN+rVV10 relaxation, unconverged (12 atoms, 112 k-points, spin-polarised, 31 steps): 52 min on 16 vCPUs (Intel Xeon).", "r²SCAN+rVV10 relaxation, 3 runs (12 atoms): from 4.0 min (288 k-points, 4 steps) to 6.3 min (120 k-points, spin-polarised, 7 steps) on 16 vCPUs (Intel Xeon), summing to 16 min.", "r²SCAN+rVV10 single point with band energies, 3 runs (12 atoms, 144 k-points): from 49 s (bands at 30 k-points) to 2.6 min (bands at 354 k-points) on 16 vCPUs (Intel Xeon), summing to 4.4 min.", "r²SCAN+rVV10 single point with density of states (12 atoms, 64 k-points, 512-point k-mesh for the density of states): 65 s on 16 vCPUs (Intel Xeon).", "r²SCAN+rVV10+SOC single point with density of states (12 atoms, 64 k-points, 512-point k-mesh for the density of states): 44 min on 16 vCPUs (Intel Xeon).", "r²SCAN+rVV10+SOC single point with band energies (12 atoms, 64 k-points, bands at 16 k-points): 3.2 min on 16 vCPUs (Intel Xeon).", "Together these used 33 vCPU-hours."]}}